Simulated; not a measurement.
{"formula": "Ba8NiAu2", "space_group": "C2/m", "property": "plasma frequency and Fermi velocity", "method": {"name": "r²SCAN", "program": "The DFT code and BoltzTraP2 26.3.1", "known_error": "In our tests on 28 metals, its plasma frequencies missed the measured ones by 13% in the median and were mostly too high, most of all in the magnets Fe and FeSn, at 1.7 and 2.6 times the measured."}, "notes": ["BoltzTraP2 interpolated the bands from 2234 irreducible k-points. The sums over the Fermi surface are at 300 K, without spin–orbit coupling. The plasma frequency is Drude's, unscreened. All electrons are taken to have one mean free path λ, which isn't calculated. Correlations that make electrons heavier are left out.", "These are the figures of the magnetic order that is given, and can change much with that order.", "The remaining notes are on the crystal's structure and ground state.", "r²SCAN can give a metal moments that are too large, or that the real one lacks, and can choose the wrong order."], "caution": "The crystal's structure or ground state is in some doubt; see the notes after the results.", "structure": {"cell": {"a": 14.015, "b": 10.13, "c": 7.867, "beta": 108.15}, "sites": [["Ba", "4i", 0.1333, 0, 0.7579], ["Ba", "4i", 0.424, 0, 0.2387], ["Ba", "8j", 0.1432, 0.2035, 0.2508], ["Ni", "2a", 0, 0, 0], ["Au", "4i", 0.311, 0, 0.5486]], "relaxed_in": "r²SCAN", "starting_structure": "a guess, made by putting other elements into a known structure and scaling its cell"}, "values": {"plasma_frequency_eV": 1.6, "rms_fermi_velocity_1e5_m_per_s": 2.34, "resistivity_times_mean_free_path_1e-16_ohm_m2": 48.8, "lowest_plasma_frequency_eV": 1.47, "highest_plasma_frequency_eV": 1.8, "resistivity_times_mean_free_path_along_best_axis_1e-16_ohm_m2": 40.0, "resistivity_times_mean_free_path_along_worst_axis_1e-16_ohm_m2": 59.1, "spin_polarisation_of_current_percent": -12}, "ground_state": {"method": "r²SCAN", "program": "dft", "energy_above_hull_meV_per_atom": 40, "magnetic_order": "ferromagnetic", "kind_of_order_is_decided_in_this_method": false}, "notes_on_the_results": {"notes": ["The plasma frequency is 1.80 eV at 9° from c, 1.50 along b and 1.47 at 9° from the normal to the bc plane, with a root mean square of 1.60.", "The resistivity times λ is 40.0 × 10⁻¹⁶ Ω m² at 9° from c, 51.3 along b and 59.1 at 9° from the normal to the bc plane, with a harmonic mean of 48.8.", "The mean plasma frequency is 1.06 eV for the majority spin and 1.19 eV for the minority spin, which add in squares. In these sums the two spins have 0.38 and 0.48 states per eV and atom, with root-mean-square velocities of 2.33 and 2.35 × 10⁵ m/s. With one relaxation time, the current's spin polarisation is 12%, in favour of the minority spin.", "The remaining notes are on the crystal's structure and ground state.", "The magnetic order is undecided, since no order with opposed spins was tried."]}, "run_times": {"this_property": ["r²SCAN single point with band energies, 13 runs (11 atoms, 175 k-points, spin-polarised): from 70 s (bands at 295 k-points) to 3.9 min (bands at 320 k-points) on 16 vCPUs, summing to 26 min.", "BoltzTraP2, band interpolation and Boltzmann transport, 5 runs (11 atoms): from 3 s (15 bands, 46 irreducible k-points) to 38 s (16 bands, 2,234 irreducible k-points) on 4 vCPUs (AMD EPYC), summing to 55 s.", "Together these used 7.1 vCPU-hours."]}}